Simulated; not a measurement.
{"material": "Pm-3m LaAlO₃(110) on C2/m Gd₃BiO₃(20-1)", "family": "junctions of semiconductors and insulators", "design": {"substrate": "Gd3BiO3", "film": "LaAlO3 Pm-3m", "fit": 1}, "method": "One abrupt interface between two stoichiometric slabs in vacuum, at 0 K, with the film strained to the substrate. Indices are on the axes of each space group's standard setting. Each crystal was relaxed beforehand in r²SCAN+rVV10 in VASP. The learned potential PET-MAD ranked its faces and endings, and with D3 chose the arrangement, and but for magnetic metals and some other magnets set the film's thinning and inner displacements and each slab's far face, which DFT holds as they are. r²SCAN+rVV10 in our DFT code (PAW, 480 eV, dipole correction) relaxed up to 6 Å on each side of the interface, and the same atoms of each slab alone, for up to three pairs of endings. The values are those of the pair with the highest work of separation less the cost of its two cuts, which is the potential's less what the bare slabs gain in DFT. Band edges are those of the unstrained bulk crystals in HSE06, plus any spin–orbit shift from r²SCAN in VASP, lined up by the atoms' potentials in each slab's middle, and followed to the interface along any field there.", "check_against_measurements": {"summary": "The valence offsets were compared with published measurements on 103 pairs, whatever face was measured, and the conduction offsets on 40, many of them derived from measured gaps. They were 0.91 and 0.93 eV off (root mean square). Half of the valence offsets were within 0.38 eV, but 19 missed by over 1 eV, and the worst by 3.9 eV. Sorted afterwards, those with a face that is said to be made neutral by a partly filled plane, or with a warning of a field, did no better than predicting no change, and those with a gap of over 6 eV were about 1.2 eV off. The work and the dipole are unchecked. About a fifth of the library was added after this comparison: most of its magnets, ordered alloys and semimetals, every crystal of over 24 atoms, and those with Pr, Nd or a noble gas.", "properties": {"valence offset": {"bar": "missed, with a mean error in a change of 0.92 eV, against a bar of 0.35 and 1.76 for predicting no change", "least_change_taken_as_resolved": "0.95 eV"}, "conduction offset": {"bar": "missed, with a mean error in a change of 0.70 eV, against a bar of 0.35 and 1.42 for predicting no change", "least_change_taken_as_resolved": "0.95 eV"}}}, "known_limit": "Where our DFT code holds a lanthanide's 4f shell in the core, it uses pslibrary's PAW files with an added f projector. That projector was set by agreement with VASP, so a repeat in VASP isn't wholly independent.", "warnings": ["Spin–orbit coupling may close or invert Gd₃BiO₃'s gap, which these edges don't allow for, so they may be out by a few tenths of an eV.", "The 4f electrons of Gd are held in the core, as for a trivalent atom, by pslibrary's PAW files with an added f projector that was set by agreement with VASP.", "Nothing tests how far the two crystals would react in time, or whether this interface could be grown. Other faces, endings or oxygen contents can give very different values."], "caution": "Some of these results are doubtful; see the notes after them.", "substrate": {"formula": "Gd3BiO3", "space_group": "C2/m", "lattice_lengths_A": [13.196, 3.935, 11.794], "face": "(20-1)", "cells_in_the_ending": 1, "outer_planes_before_relaxing": "Bi, Gd at 0.6 Å, O at 0.9 Å, Gd at 1.6 Å", "on_the_relaxed_bare_face": "each element's outermost atom lies at a depth of 0.0 Å for Bi, 1.0 Å for Gd and 2.0 Å for O", "hse06_gap_eV": 0.62, "r2scan_rvv10_gap_without_spin_orbit_coupling_eV": 0.48, "spin_orbit_coupling_included": true, "bare_ionisation_energy_eV": 3.94, "bare_electron_affinity_eV": 3.32}, "film": {"formula": "LaAlO3", "space_group": "Pm-3m", "lattice_lengths_A": [3.775, 3.775, 3.775], "face": "(110)", "cells_in_the_ending": 1, "outer_planes_before_relaxing": "O, LaAlO at 1.3 Å, O₂ at 2.7 Å (the cut goes through a plane of O₂, and leaves it partly filled, with O)", "on_the_relaxed_bare_face": "each element's outermost atom lies at a depth of 0.0 Å for O, 0.9 Å for La and 1.1 Å for Al", "note": "The lattice lengths are the unstrained crystal's, and the bare levels the strained film's.", "hse06_gap_eV": 4.87, "r2scan_rvv10_gap_without_spin_orbit_coupling_eV": 4.0, "spin_orbit_coupling_included": true, "bare_ionisation_energy_eV": 7.19, "bare_electron_affinity_eV": 2.32}, "fit": "4 cells of LaAlO₃(110) on 2 of Gd₃BiO₃(20-1), with [001] along [010], in 81.8 Å² and 252 atoms; the film is strained by +4.2% and −2.6% in the plane and −0.5% along its normal", "values": {"valence_offset_eV": -4.84, "conduction_offset_eV": -0.6, "work_of_separation_J_per_m2": 1.87, "shortest_distance_across_A": 2.17, "interface_dipole_eV": -1.59, "alignment": "staggered (type II), with the lower conduction edge in LaAlO₃ and the higher valence edge in Gd₃BiO₃"}, "standard_errors": {"valence_offset_eV": 0.2, "conduction_offset_eV": 0.2, "interface_dipole_eV": 0.2}, "definitions": {"valence_offset_eV": "The film's valence edge less the substrate's.", "conduction_offset_eV": "The film's conduction edge less the substrate's.", "work_of_separation_J_per_m2": "The energy to part the interface into two relaxed slabs, with the film still strained.", "shortest_distance_across_A": "The shortest distance between an atom of the substrate and one of the film.", "interface_dipole_eV": "How far joining raises the film's levels against the substrate's, from where a common vacuum level puts them.", "standard_errors": "Rough allowances for tied endings, a field in a slab, charge in r²SCAN's bands or a semimetal's gap on the k-mesh. They aren't statistical, and leave out the method's own error."}, "search": ["the learned potential PET-MAD, with D3's dispersion, relaxed 32 placings, and has a work of separation of 2.20 J/m² for this one", "Gd₃BiO₃ ends, before relaxing and in one cell of its face, in Bi, Gd at 0.6 Å, O at 0.9 Å, Gd at 1.6 Å", "LaAlO₃ ends, before relaxing and in one cell of its face, in O, LaAlO at 1.3 Å, O₂ at 2.7 Å (the cut goes through a plane of O₂, and leaves it partly filled, with O)", "the potential has no spin, and was given Y in place of Gd"], "other_endings": [], "bonding": "shortest distance across 2.17 Å (O–Gd, the film's atom first); contacts within 1.17 times their covalent radii and 0.7 Å of both atoms' shortest: O–Gd 4.9 per nm² at 2.17–2.40 Å, La–Bi 4.9 per nm² at 3.04–3.41 Å", "structure": {"cell_A": [[3.935, 0.0, 0.0], [0.0, 20.799, 0.0], [0.0, 0.0, 60.48]], "symbols": "Bi Gd O Gd Gd O O O O Gd Gd O Gd Bi Bi Gd O Gd Gd O O O O Gd Gd O Gd Bi Bi Gd O Gd Gd O O O O Gd Gd O Gd Bi Bi Gd O Gd Gd O O O O Gd Gd O Gd Bi Bi Gd O Gd Gd O O O O Gd Gd O Gd Bi Bi Gd O Gd Gd O O O O Gd Gd O Gd Bi Bi Gd O Gd Gd O O O O Gd Gd O Gd Bi Bi Gd O Gd Gd O O O O Gd Gd O Gd Bi O La Al O O O La Al O O O La Al O O O La Al O O O La Al O O O La Al O O O La Al O O O La Al O O O La Al O O O La Al O O O La Al O O O La Al O O O La Al O O O La Al O O O La Al O O O La Al O O O La Al O O O La Al O O O La Al O O O La Al O O O La Al O O O La Al O O O La Al O O O La Al O O O La Al O O O La Al O O O La Al O O O La Al O O", "substrate_atoms": 112, "positions_from_the_learned_potential_A": [[3.93, 5.58, 7.87], [0.0, 8.94, 8.95], [1.97, 8.7, 9.89], [1.97, 2.78, 9.71], [1.97, 6.37, 10.41], [1.97, 0.37, 10.16], [0.0, 2.41, 10.64], [1.97, 4.32, 11.21], [0.0, 6.46, 11.54], [0.0, 0.25, 11.35], [0.0, 4.11, 12.28], [1.97, 8.94, 12.97], [0.0, 7.79, 13.25], [1.97, 1.78, 13.81], [1.97, 5.6, 14.59], [1.97, 9.99, 15.15], [0.0, 8.88, 15.46], [0.0, 3.25, 16.19], [0.0, 7.0, 16.82], [3.93, 0.78, 17.03], [1.97, 3.02, 17.29], [3.93, 4.96, 17.69], [1.97, 7.2, 17.94], [1.97, 0.98, 18.15], [1.97, 4.73, 18.79], [3.93, 9.5, 19.52], [1.97, 8.39, 19.82], [0.0, 2.38, 20.38], [3.93, 6.2, 21.16], [1.97, 0.19, 21.72], [1.97, 9.48, 22.03], [1.97, 3.85, 22.76], [1.97, 7.61, 23.39], [1.97, 1.38, 23.6], [0.0, 3.63, 23.86], [1.97, 5.56, 24.26], [0.0, 7.81, 24.51], [0.0, 1.58, 24.72], [3.93, 5.34, 25.36], [1.97, 10.11, 26.09], [0.0, 9.0, 26.39], [1.97, 2.99, 26.95], [1.97, 6.81, 27.73], [0.03, 0.74, 28.18], [3.9, 10.04, 28.51], [0.01, 4.56, 29.39], [3.82, 8.32, 30.22], [0.1, 2.11, 29.88], [1.98, 4.28, 30.41], [3.85, 6.18, 31.03], [1.86, 8.19, 31.34], [2.07, 2.12, 30.88], [1.82, 5.91, 32.06], [2.11, 20.69, 31.54], [1.76, 10.03, 32.58], [0.59, 2.88, 33.31], [1.96, 15.98, 7.87], [1.97, 19.34, 8.95], [0.0, 19.1, 9.89], [0.0, 13.17, 9.71], [3.93, 16.77, 10.41], [0.0, 10.77, 10.16], [1.97, 12.81, 10.64], [0.0, 14.72, 11.21], [1.97, 16.86, 11.54], [1.97, 10.65, 11.35], [1.97, 14.51, 12.28], [0.0, 19.34, 12.97], [1.97, 18.19, 13.25], [0.0, 12.18, 13.81], [3.93, 16.0, 14.59], [3.93, 20.39, 15.15], [1.97, 19.28, 15.46], [1.97, 13.65, 16.19], [1.97, 17.4, 16.82], [1.97, 11.18, 17.03], [0.0, 13.42, 17.29], [1.97, 15.36, 17.69], [0.0, 17.6, 17.94], [0.0, 11.38, 18.15], [3.93, 15.13, 18.79], [1.97, 19.9, 19.52], [0.0, 18.79, 19.82], [1.97, 12.78, 20.38], [1.97, 16.6, 21.16], [3.93, 10.59, 21.72], [0.0, 19.88, 22.03], [0.0, 14.25, 22.76], [-0.0, 18.01, 23.39], [3.93, 11.78, 23.6], [1.97, 14.03, 23.86], [3.93, 15.96, 24.26], [1.97, 18.21, 24.51], [1.97, 11.98, 24.72], [1.97, 15.74, 25.36], [3.93, 20.51, 26.09], [1.97, 19.4, 26.39], [0.0, 13.39, 26.95], [3.93, 17.21, 27.73], [1.93, 11.15, 28.18], [2.0, 20.44, 28.52], [1.96, 14.97, 29.4], [2.08, 18.73, 30.24], [1.87, 12.51, 29.89], [3.93, 14.68, 30.43], [2.06, 16.58, 31.03], [0.11, 18.6, 31.37], [3.83, 12.53, 30.89], [0.16, 16.31, 32.07], [3.78, 10.28, 31.52], [0.2, 20.44, 32.61], [1.44, 13.27, 33.31], [1.03, 8.87, 52.61], [3.0, 7.94, 51.69], [1.03, 10.31, 51.5], [3.0, 10.53, 51.61], [1.03, 11.87, 50.5], [1.03, 9.28, 50.04], [3.0, 10.43, 48.92], [1.03, 7.81, 48.96], [3.0, 7.79, 48.96], [1.03, 9.0, 47.52], [1.03, 11.62, 47.72], [3.0, 13.0, 46.3], [1.03, 10.4, 46.3], [3.0, 10.4, 46.3], [1.03, 11.7, 44.97], [1.03, 9.11, 44.97], [3.0, 10.4, 43.64], [1.03, 13.0, 43.64], [3.0, 13.0, 43.64], [1.03, 9.11, 42.32], [1.03, 11.7, 42.32], [3.0, 13.0, 40.99], [1.03, 10.4, 40.99], [3.0, 10.4, 40.99], [1.04, 11.68, 39.62], [1.04, 9.09, 39.68], [3.0, 10.35, 38.39], [1.05, 13.02, 38.36], [3.02, 13.01, 38.37], [1.07, 9.14, 37.08], [1.09, 11.77, 36.93], [3.08, 13.02, 35.9], [1.06, 10.35, 35.79], [3.06, 10.49, 35.73], [1.11, 9.18, 34.41], [1.03, 3.68, 52.61], [3.0, 2.74, 51.69], [1.03, 5.11, 51.5], [3.0, 5.33, 51.61], [1.03, 6.67, 50.5], [1.03, 4.08, 50.04], [3.0, 5.23, 48.92], [1.03, 2.61, 48.96], [3.0, 2.59, 48.96], [1.03, 3.8, 47.52], [1.03, 6.42, 47.72], [3.0, 7.81, 46.3], [1.03, 5.21, 46.3], [3.0, 5.21, 46.3], [1.03, 6.51, 44.97], [1.03, 3.91, 44.97], [3.0, 5.21, 43.64], [1.03, 7.81, 43.64], [3.0, 7.81, 43.64], [1.03, 3.91, 42.32], [1.03, 6.51, 42.32], [3.0, 7.81, 40.99], [1.03, 5.21, 40.99], [3.0, 5.21, 40.99], [1.04, 6.48, 39.62], [1.02, 3.91, 39.64], [3.0, 5.26, 38.35], [1.04, 7.8, 38.32], [3.02, 7.79, 38.32], [1.03, 3.91, 36.94], [1.05, 6.58, 36.93], [3.01, 7.75, 35.5], [1.04, 5.28, 35.66], [3.03, 5.18, 35.74], [1.19, 6.38, 34.21], [1.03, 19.27, 52.61], [3.0, 18.34, 51.69], [1.03, 20.71, 51.5], [3.0, 0.13, 51.61], [1.03, 1.47, 50.5], [1.03, 19.68, 50.04], [3.0, 0.03, 48.92], [1.03, 18.21, 48.96], [3.0, 18.19, 48.96], [1.03, 19.4, 47.52], [1.03, 1.22, 47.72], [3.0, 2.61, 46.3], [1.03, 0.01, 46.3], [3.0, 0.01, 46.3], [1.03, 1.31, 44.97], [1.03, 19.5, 44.97], [3.0, 0.01, 43.64], [1.03, 2.61, 43.64], [3.0, 2.61, 43.64], [1.03, 19.5, 42.32], [1.03, 1.31, 42.32], [3.0, 2.61, 40.99], [1.03, 0.01, 40.99], [3.0, 0.01, 40.99], [1.02, 1.28, 39.62], [1.02, 19.49, 39.67], [2.99, 20.75, 38.39], [1.01, 2.62, 38.36], [2.98, 2.61, 38.37], [0.99, 19.54, 37.08], [0.98, 1.37, 36.93], [2.91, 2.62, 35.9], [1.01, 20.75, 35.78], [2.94, 0.1, 35.71], [0.95, 19.59, 34.4], [1.03, 14.07, 52.61], [3.0, 13.14, 51.69], [1.03, 15.51, 51.5], [3.0, 15.73, 51.61], [1.03, 17.07, 50.5], [1.03, 14.48, 50.04], [3.0, 15.63, 48.92], [1.03, 13.01, 48.96], [3.0, 12.99, 48.96], [1.03, 14.2, 47.52], [1.03, 16.82, 47.72], [3.0, 18.2, 46.3], [1.03, 15.6, 46.3], [3.0, 15.6, 46.3], [1.03, 16.9, 44.97], [1.03, 14.3, 44.97], [3.0, 15.6, 43.64], [1.03, 18.2, 43.64], [3.0, 18.2, 43.64], [1.03, 14.3, 42.32], [1.03, 16.9, 42.32], [3.0, 18.2, 40.99], [1.03, 15.6, 40.99], [3.0, 15.6, 40.99], [1.02, 16.88, 39.62], [1.04, 14.31, 39.64], [2.98, 15.65, 38.35], [1.02, 18.2, 38.32], [2.98, 18.2, 38.31], [1.03, 14.31, 36.94], [1.01, 16.98, 36.93], [2.99, 18.15, 35.51], [1.02, 15.68, 35.65], [2.97, 15.58, 35.74], [0.86, 16.78, 34.21]], "relaxed_positions_A": [[3.93, 5.58, 7.87], [0.0, 8.94, 8.95], [1.97, 8.7, 9.89], [1.97, 2.78, 9.71], [1.97, 6.37, 10.41], [1.97, 0.37, 10.16], [0.0, 2.41, 10.64], [1.97, 4.32, 11.21], [0.0, 6.46, 11.54], [0.0, 0.25, 11.35], [0.0, 4.11, 12.28], [1.97, 8.94, 12.97], [0.0, 7.79, 13.25], [1.97, 1.78, 13.81], [1.97, 5.6, 14.59], [1.97, 9.99, 15.15], [0.0, 8.88, 15.46], [0.0, 3.25, 16.19], [0.0, 7.0, 16.82], [3.93, 0.78, 17.03], [1.97, 3.02, 17.29], [3.93, 4.96, 17.69], [1.97, 7.2, 17.94], [1.97, 0.98, 18.15], [1.97, 4.73, 18.79], [3.93, 9.5, 19.52], [1.97, 8.39, 19.82], [0.0, 2.38, 20.38], [3.93, 6.2, 21.16], [1.97, 0.19, 21.72], [1.97, 9.48, 22.03], [1.97, 3.85, 22.76], [1.97, 7.61, 23.39], [1.97, 1.38, 23.6], [0.0, 3.63, 23.86], [1.97, 5.56, 24.26], [0.0, 7.81, 24.51], [0.0, 1.58, 24.72], [3.93, 5.34, 25.36], [1.97, 10.11, 26.09], [0.0, 9.0, 26.39], [1.97, 2.99, 26.95], [1.97, 6.81, 27.73], [0.04, 0.77, 28.18], [3.91, 10.06, 28.57], [0.04, 4.59, 29.31], [3.86, 8.32, 30.19], [0.14, 2.13, 29.92], [2.0, 4.31, 30.42], [3.88, 6.18, 31.04], [1.9, 8.19, 31.39], [2.1, 2.15, 30.92], [1.85, 5.89, 32.07], [2.09, 20.69, 31.58], [1.8, 10.04, 32.63], [0.6, 2.91, 33.37], [1.96, 15.98, 7.87], [1.97, 19.34, 8.95], [0.0, 19.1, 9.89], [0.0, 13.17, 9.71], [3.93, 16.77, 10.41], [0.0, 10.77, 10.16], [1.97, 12.81, 10.64], [0.0, 14.72, 11.21], [1.97, 16.86, 11.54], [1.97, 10.65, 11.35], [1.97, 14.51, 12.28], [0.0, 19.34, 12.97], [1.97, 18.19, 13.25], [0.0, 12.18, 13.81], [3.93, 16.0, 14.59], [3.93, 20.39, 15.15], [1.97, 19.28, 15.46], [1.97, 13.65, 16.19], [1.97, 17.4, 16.82], [1.97, 11.18, 17.03], [0.0, 13.42, 17.29], [1.97, 15.36, 17.69], [0.0, 17.6, 17.94], [0.0, 11.38, 18.15], [3.93, 15.13, 18.79], [1.97, 19.9, 19.52], [0.0, 18.79, 19.82], [1.97, 12.78, 20.38], [1.97, 16.6, 21.16], [3.93, 10.59, 21.72], [0.0, 19.88, 22.03], [0.0, 14.25, 22.76], [0.0, 18.01, 23.39], [3.93, 11.78, 23.6], [1.97, 14.03, 23.86], [3.93, 15.96, 24.26], [1.97, 18.21, 24.51], [1.97, 11.98, 24.72], [1.97, 15.74, 25.36], [3.93, 20.51, 26.09], [1.97, 19.4, 26.39], [0.0, 13.39, 26.95], [3.93, 17.21, 27.73], [1.93, 11.17, 28.19], [2.0, 20.46, 28.57], [1.94, 14.99, 29.32], [2.05, 18.73, 30.19], [1.84, 12.53, 29.92], [3.91, 14.71, 30.43], [2.03, 16.58, 31.04], [0.08, 18.59, 31.4], [3.81, 12.56, 30.92], [0.13, 16.29, 32.07], [3.82, 10.29, 31.58], [0.18, 20.44, 32.64], [1.41, 13.3, 33.36], [1.01, 8.83, 52.65], [2.98, 7.89, 51.73], [1.02, 10.26, 51.54], [2.98, 10.48, 51.65], [1.01, 11.82, 50.54], [1.01, 9.24, 50.08], [2.98, 10.39, 48.96], [1.01, 7.77, 49.0], [2.98, 7.75, 49.0], [1.01, 8.96, 47.55], [1.01, 11.57, 47.76], [2.98, 12.96, 46.34], [1.01, 10.36, 46.34], [2.98, 10.36, 46.34], [1.01, 11.66, 45.01], [1.01, 9.06, 45.01], [2.98, 10.36, 43.68], [1.01, 12.96, 43.68], [2.98, 12.96, 43.68], [1.01, 9.06, 42.36], [1.01, 11.66, 42.36], [2.98, 12.96, 41.03], [1.01, 10.36, 41.03], [2.98, 10.36, 41.03], [1.02, 11.63, 39.67], [1.02, 9.03, 39.74], [2.99, 10.31, 38.4], [1.04, 12.97, 38.39], [3.0, 12.96, 38.41], [1.03, 9.11, 37.15], [1.07, 11.72, 36.97], [3.08, 12.97, 35.88], [1.05, 10.29, 35.84], [3.03, 10.43, 35.78], [1.08, 9.13, 34.47], [1.01, 3.63, 52.65], [2.98, 2.69, 51.73], [1.02, 5.06, 51.54], [2.98, 5.28, 51.65], [1.01, 6.62, 50.54], [1.01, 4.04, 50.08], [2.98, 5.19, 48.96], [1.01, 2.57, 49.0], [2.98, 2.55, 49.0], [1.01, 3.76, 47.55], [1.01, 6.37, 47.76], [2.98, 7.76, 46.34], [1.01, 5.16, 46.34], [2.98, 5.16, 46.34], [1.01, 6.46, 45.01], [1.01, 3.86, 45.01], [2.98, 5.16, 43.68], [1.01, 7.76, 43.68], [2.98, 7.76, 43.68], [1.01, 3.86, 42.36], [1.01, 6.46, 42.36], [2.98, 7.76, 41.03], [1.01, 5.16, 41.03], [2.98, 5.16, 41.03], [1.02, 6.44, 39.67], [1.0, 3.85, 39.7], [2.98, 5.21, 38.35], [1.02, 7.76, 38.37], [2.99, 7.75, 38.38], [1.0, 3.88, 37.01], [1.01, 6.52, 36.99], [3.05, 7.69, 35.49], [1.02, 5.24, 35.69], [2.99, 5.15, 35.8], [1.13, 6.39, 34.29], [1.01, 19.23, 52.65], [2.98, 18.29, 51.73], [1.02, 20.66, 51.54], [2.98, 0.09, 51.65], [1.01, 1.42, 50.54], [1.01, 19.64, 50.08], [2.98, -0.01, 48.96], [1.01, 18.16, 49.0], [2.98, 18.15, 49.0], [1.01, 19.36, 47.55], [1.01, 1.18, 47.76], [2.98, 2.56, 46.34], [1.01, -0.04, 46.34], [2.98, -0.04, 46.34], [1.01, 1.26, 45.01], [1.01, 19.46, 45.01], [2.98, -0.04, 43.68], [1.01, 2.56, 43.68], [2.98, 2.56, 43.68], [1.01, 19.46, 42.36], [1.01, 1.26, 42.36], [2.98, 2.56, 41.03], [1.01, -0.04, 41.03], [2.98, -0.04, 41.03], [1.0, 1.23, 39.67], [1.01, 19.43, 39.74], [2.97, 20.71, 38.4], [0.99, 2.57, 38.39], [2.96, 2.56, 38.41], [0.99, 19.51, 37.15], [0.96, 1.32, 36.98], [2.87, 2.57, 35.89], [0.98, 20.69, 35.84], [2.93, 0.03, 35.78], [0.95, 19.53, 34.46], [1.01, 14.03, 52.65], [2.98, 13.09, 51.73], [1.02, 15.46, 51.54], [2.98, 15.68, 51.65], [1.01, 17.02, 50.54], [1.01, 14.44, 50.08], [2.98, 15.59, 48.96], [1.01, 12.97, 49.0], [2.98, 12.95, 49.0], [1.01, 14.16, 47.55], [1.01, 16.77, 47.76], [2.98, 18.16, 46.34], [1.01, 15.56, 46.34], [2.98, 15.56, 46.34], [1.01, 16.86, 45.01], [1.01, 14.26, 45.01], [2.98, 15.56, 43.68], [1.01, 18.16, 43.68], [2.98, 18.16, 43.68], [1.01, 14.26, 42.36], [1.01, 16.86, 42.36], [2.98, 18.16, 41.03], [1.01, 15.56, 41.03], [2.98, 15.56, 41.03], [1.01, 16.84, 39.67], [1.03, 14.25, 39.7], [2.98, 15.61, 38.35], [1.0, 18.15, 38.36], [2.97, 18.15, 38.38], [1.02, 14.28, 37.01], [1.01, 16.92, 36.99], [2.91, 18.09, 35.49], [1.0, 15.63, 35.69], [2.97, 15.55, 35.8], [0.89, 16.79, 34.29]], "largest_force_eV_per_A": 0.033}, "notes_on_the_results": {"warnings": ["Alone, the slab of Gd₃BiO₃ has states deep in its gap, as a face that isn't fully reconstructed does. Its bare levels, the dipole and the work may therefore be far from a real surface's, and so may the line-up where the crystals hardly bond.", "LaAlO₃'s bare levels, and so the dipole, are those of its partly filled plane, and may be far from a real surface's. So may the line-up, where the crystals hardly bond.", "In r²SCAN's narrower gaps the two crystals' bands overlap, so charge that passes between them may make the offsets too small.", "The joined cell has rearranged, moving an atom of O in LaAlO₃ by 2.5 Å, and another search could end elsewhere."]}, "run_times": ["structure search with the learned potential PET-MAD and D3 (252 atoms): 950 s on 16 vCPUs (AMD EPYC).", "r²SCAN+rVV10 potentials and edges of a bulk crystal in our DFT code (14 atoms): 13 s on 16 vCPUs (Intel Xeon).", "HSE06 band edges of a bulk crystal in our DFT code (14 atoms): 165 s on 16 vCPUs (Intel Xeon).", "r²SCAN+rVV10 potentials and edges of a bulk crystal in our DFT code (5 atoms): 4 s on 16 vCPUs (AMD EPYC).", "HSE06 band edges of a bulk crystal in our DFT code (5 atoms): 5 s on 16 vCPUs (AMD EPYC).", "r²SCAN+rVV10 relaxation of a slab in our DFT code, 4 runs (112 to 252 atoms): 3,552 to 26,149 s each on 16 vCPUs (Intel Xeon).", "r²SCAN+rVV10 single point of a slab in our DFT code (252 atoms): 4,530 s on 60 vCPUs (Intel Xeon).", "r²SCAN+rVV10 single point of a slab in our DFT code (112 atoms): 1,123 s on 16 vCPUs (Intel Xeon).", "r²SCAN+rVV10 relaxation of a slab in our DFT code (140 atoms): 222 s on 16 vCPUs (AMD EPYC).", "r²SCAN+rVV10 single point of a slab in our DFT code (140 atoms): 147 s on 16 vCPUs (Intel Xeon)."]}